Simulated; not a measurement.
{"formula": "Rb2GdIrO6", "space_group": "Fm-3m", "property": "orbital make-up of the electronic states", "method": {"name": "r²SCAN, with Löwdin's projections of the states", "program": "our DFT code", "known_error": "In our tests on 61 crystals, our DFT code and VASP agreed within 0.05 eV on a centre and 1 point on a share nine times in ten, but another choice of orbitals often changes a share by 10 to 60% of itself, and typically moves a centre by 0.1 eV, or by 0.3 for an early metal's d and 0.7 for a metal's p."}, "notes": ["Our DFT code projects the states on free atoms' orbitals, made orthogonal by Löwdin's method, and our own script averages over energy, so counts and shares are approximate.", "A shell's centre is the mean energy of the middle 80% of its filled states, over all its element's atoms, and its marks are the means around their 10% and 90% points. Its count includes its share of the bonds, so a formally empty shell has one too.", "What a shell has below the lowest energy that is counted, as in the 2s bands of N, O and F, is left out, so its count can be short.", "r²SCAN puts Gd's filled 4f states about 3 eV too high, and its empty ones too low.", "Energies are from the Fermi level, and states are counted down to −12 eV, or −17 for Rb 4p. A shell may have gaps between its marks, so its centre is a mean and needn't be a level. Weight in a distant band can pull a mark far out, and the centre too.", "Densities of states are of both spins, and are converged to about 5%, except beside narrow peaks and in dips. Those at the Fermi level are averaged over about 0.1 eV, so beside a steep edge they take in its tail.", "The empty d shell of Rb isn't projected on, though those of Ca, Sr and Ba are. So the other atoms' figures take in part of that weight, and can read up to about a fifth higher than they would beside one of those three.", "The rest of the states lies in shells that aren't named, such as most elements' outer s, or in no orbital, as between the atoms. Most metals' empty p shells aren't projected on, so their neighbours' counts and shares take in part of that weight.", "The d shell of Gd is wide enough to take in part of the neighbours' states, so its weight in the filled states and at the Fermi level can be too high.", "These states are calculated without spin–orbit coupling, which would split Gd 4f, Ir 5d and Rb 4p.", "The remaining notes are on the crystal's structure and ground state.", "Without a U, r²SCAN can turn an insulating oxide or halide with moments into a metal.", "The magnetic orders were compared without spin–orbit coupling, which is strong on Ir, and can change which is lowest.", "r²SCAN can give a metal moments that are too large, or that the real one lacks, and can choose the wrong order."], "caution": "The crystal's structure or ground state is in some doubt; see the notes after the results.", "structure": {"cell": {"a": 8.38}, "sites": [["Rb", "8c", 0.25, 0.25, 0.25], ["Gd", "4a", 0, 0, 0], ["Ir", "4b", 0.5, 0.5, 0.5], ["O", "24e", 0.2733, 0, 0]], "relaxed_in": "r²SCAN", "starting_structure": "a guess, made by putting other elements into another crystal's structure, and relaxing or resizing it with learned potentials"}, "values": {"filled_shells": {"Rb 4p": {"electrons_per_atom": 5.9, "centre_eV": -9.29, "lower_mark_eV": -9.5, "upper_mark_eV": -8.6}, "Gd 5d": {"electrons_per_atom": 1.3, "centre_eV": -3.3, "lower_mark_eV": -7.6, "upper_mark_eV": -1.0}, "Gd 4f": {"electrons_per_atom": 7.1, "centre_eV": -3.1, "lower_mark_eV": -3.5, "upper_mark_eV": -2.5}, "Ir 5d": {"electrons_per_atom": 5.9, "centre_eV": -5.73, "lower_mark_eV": -6.7, "upper_mark_eV": -1.8}, "O 2p": {"electrons_per_atom": 4.9, "centre_eV": -2.66, "lower_mark_eV": -6.0, "upper_mark_eV": -0.9}}, "states_at_the_fermi_level_per_eV_per_atom": 0.53, "mean_states_per_eV_per_atom_in_ranges_from_the_fermi_level": {"−1.5 to 0 eV": 0.54, "−0.3 to 0 eV": 0.44, "0 to 0.3 eV": 0.33, "0 to 1.5 eV": 0.27}, "shares_at_the_fermi_level_percent": {"O 2p": 60, "Ir 5d": 34, "Gd 5d": 2, "Gd 4f": 1, "the rest": 3}, "states_at_the_fermi_level_per_eV_per_atom_of_its_element": {"Gd 5d": 0.088, "Gd 4f": 0.041, "Ir 5d": 1.79, "O 2p": 0.53}}, "ground_state": {"method": "r²SCAN", "program": "our DFT code", "energy_above_hull_meV_per_atom": 5, "magnetic_order": "antiferromagnetic", "kind_of_order_is_decided_in_this_method": false}, "notes_on_the_results": {"notes": ["Within 1.5 eV of the Fermi level the density of states, per eV and atom and averaged over about 0.1 eV, is highest (1.24) at the lower end of that range. Within 1.5 eV of the Fermi level it is lowest (0.000) at the upper end of that range.", "The remaining notes are on the crystal's structure and ground state.", "The magnetic order is undecided, since the lowest states are too close to rank with confidence.", "The Ir ions lie on a symmetry axis and, by a rough count from the net moment, may have their d level partly filled. Uniform strains that split it led to no clearly lower state, but no run started from a Jahn–Teller distortion that alternates from ion to ion. So r²SCAN could have missed a gap that needs such a distortion, or an order of the orbitals or charges."]}, "run_times": {"this_property": ["Our DFT code, r²SCAN single point with density of states (20 atoms, 7×7×7 k-mesh, 13×13×13 k-mesh for the density of states, spin-polarised): 4.8 min on 16 vCPUs (Intel Xeon)."]}}